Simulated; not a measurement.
{"material": "F-43m AlP(100) on P-4m2 AlInAs₂(001) [zincblende (100)]", "family": "junctions of semiconductors and insulators", "design": {"substrate": "AlInAs2", "film": "AlP", "fit": 1}, "method": "One abrupt interface between two stoichiometric slabs in vacuum, at 0 K, with the film strained to the substrate. Indices are on the axes of each space group's standard setting. Each crystal was relaxed beforehand in r²SCAN+rVV10 in VASP. The learned potential PET-MAD ranked its faces and endings, and with D3 chose the arrangement, and but for magnetic metals and some other magnets set the film's thinning and inner displacements and each slab's far face, which DFT holds as they are. r²SCAN+rVV10 in our DFT code (PAW, 480 eV, dipole correction) relaxed up to 6 Å on each side of the interface, and the same atoms of each slab alone, for up to three pairs of endings. The values are those of the pair with the highest work of separation less the cost of its two cuts, which is the potential's less what the bare slabs gain in DFT. A further search with PET-MAD and D3 then tried AlInAs₂(001) with endings that keep alternate atoms of a plane, as on a chessboard. Its best pair of endings was relaxed in the same way, with its next if that was within 0.5 J/m², unless the potential put them over 1.5 J/m² behind the first search's best. They're ranked against single points of the first search's leading pair on that build, whose relaxed bare film they use where they share it. In that ranking the cuts' costs are from the bare slabs' DFT energies, with the potential's allowance for one face of a slab having relaxed more than the other. Any lead of under 0.4 J/m² then counts as a tie, as does one against a further pair that rests on the cost of a slab whose two faces are unlike. Band edges are those of the unstrained bulk crystals in HSE06, plus any spin–orbit shift, lined up by the atoms' potentials in each slab's middle, and followed to the interface along any field there. The spin–orbit shifts of AlInAs₂ are from r²SCAN in VASP.", "check_against_measurements": {"summary": "The valence offsets were compared with published measurements on 103 pairs, whatever face was measured, and the conduction offsets on 40, many of them derived from measured gaps. They were 0.91 and 0.93 eV off (root mean square). Half of the valence offsets were within 0.38 eV, but 19 missed by over 1 eV, and the worst by 3.9 eV. Sorted afterwards, those with a face that is said to be made neutral by a partly filled plane, or with a warning of a field, did no better than predicting no change, and those with a gap of over 6 eV were about 1.2 eV off. The work and the dipole are unchecked. About a fifth of the library was added after this comparison: most of its magnets, ordered alloys and semimetals, every crystal of over 24 atoms, and those with Pr, Nd or a noble gas.", "properties": {"valence offset": {"bar": "missed, with a mean error in a change of 0.92 eV, against a bar of 0.35 and 1.76 for predicting no change", "least_change_taken_as_resolved": "0.95 eV"}, "conduction offset": {"bar": "missed, with a mean error in a change of 0.70 eV, against a bar of 0.35 and 1.42 for predicting no change", "least_change_taken_as_resolved": "0.95 eV"}}}, "known_limit": "Our DFT code often warns that a k-mesh, which is shifted off Γ, lacks the crystal's symmetry. For 107 bulk crystals with that warning, the HSE06 gaps were within 0.1 eV of VASP's. Its effect on the slabs is untested.", "warnings": ["Under this face, AlInAs₂'s ordered cell has planes with unlike shares of In and Al, where a random alloy's are alike. So its bare levels and the values belong to this ordering and ending, and needn't be the alloy's.", "AlInAs₂ is a small ordered cell, which stands for a crystal whose mixed atoms are usually disordered. Its gap and band edges may differ from a random one's by a few tenths of an eV.", "Nothing tests how far the two crystals would react in time, or whether this interface could be grown. Other faces, endings or oxygen contents can give very different values."], "caution": "Some of these results are doubtful; see the notes after them.", "substrate": {"formula": "AlInAs2", "space_group": "P-4m2", "lattice_lengths_A": [4.14, 4.14, 5.898], "face": "(001)", "cells_in_the_ending": 2, "outer_planes_before_relaxing": "In, As₂ at 1.6 Å, Al₂ at 2.9 Å", "on_the_relaxed_bare_face": "each element's outermost atom lies at a depth of 0.0 Å for In, 0.3 Å for As and 1.7 Å for Al", "hse06_gap_eV": 1.4, "r2scan_rvv10_gap_without_spin_orbit_coupling_eV": 1.22, "spin_orbit_coupling_included": true, "bare_ionisation_energy_eV": 4.9, "bare_electron_affinity_eV": 3.5}, "film": {"formula": "AlP", "space_group": "F-43m", "lattice_lengths_A": [5.464, 5.464, 5.464], "face": "(100)", "cells_in_the_ending": 2, "outer_planes_before_relaxing": "Al, P₂ at 1.4 Å, Al₂ at 2.7 Å", "on_the_relaxed_bare_face": "each element's outermost atom lies at a depth of 0.0 Å for Al and 0.1 Å for P", "note": "The lattice lengths are the unstrained crystal's, and the bare levels the strained film's.", "hse06_gap_eV": 2.27, "r2scan_rvv10_gap_without_spin_orbit_coupling_eV": 1.86, "spin_orbit_coupling_included": false, "bare_ionisation_energy_eV": null, "bare_electron_affinity_eV": null}, "fit": "10 cells of AlP(100) on 8 of AlInAs₂(001), in 137.1 Å² and 268 atoms; the film is strained by −4.2% and −4.2% in the plane and +3.9% along its normal", "values": {"valence_offset_eV": -0.43, "conduction_offset_eV": 0.43, "work_of_separation_J_per_m2": null, "shortest_distance_across_A": 2.42, "interface_dipole_eV": null, "alignment": "straddling (type I), with the lower conduction edge in AlInAs₂ and the higher valence edge in AlInAs₂"}, "standard_errors": {"work_of_separation_J_per_m2": null, "valence_offset_eV": 0.01, "conduction_offset_eV": 0.01, "interface_dipole_eV": null, "shortest_distance_across_A": 0.07}, "definitions": {"valence_offset_eV": "The film's valence edge less the substrate's.", "conduction_offset_eV": "The film's conduction edge less the substrate's.", "work_of_separation_J_per_m2": "The energy to part the interface into two relaxed slabs, with the film still strained.", "shortest_distance_across_A": "The shortest distance between an atom of the substrate and one of the film.", "interface_dipole_eV": "How far joining raises the film's levels against the substrate's, from where a common vacuum level puts them.", "standard_errors": "Rough allowances for tied endings, a field in a slab, charge in r²SCAN's bands or a semimetal's gap on the k-mesh. They aren't statistical, and leave out the method's own error."}, "search": ["AlInAs₂(001) is made neutral by a partly filled outer plane, and ends, before relaxing and in 2 cells of its face, in In, As₂ at 1.6 Å, Al₂ at 2.9 Å", "AlP(100) is made neutral by a partly filled outer plane, and ends, before relaxing and in 2 cells of its face, in Al, P₂ at 1.4 Å, Al₂ at 2.7 Å", "AlInAs₂'s indices are on its ordered cell's axes, and its (001) is the (100) face of its parent zincblende"], "other_endings": null, "bonding": "shortest distance across 2.42 Å (Al–As, the film's atom first); contacts within 1.17 times their covalent radii and 0.7 Å of both atoms' shortest: Al–As 7.3 per nm² at 2.42–2.73 Å, P–In 5.8 per nm² at 2.48–2.61 Å, Al–In 1.5 per nm² at 2.79 Å", "structure": {"cell_A": [[8.28, 8.28, 0.0], [-8.28, 8.28, 0.0], [0.0, 0.0, 56.0]], "symbols": "In As As Al Al As As In In As As Al Al As As In In As As Al Al As As In In As As Al Al As As In In As As Al Al As As In In As As Al Al As As In In As As Al Al As As In In As As Al Al As As In In As As Al Al As As In In As As Al Al As As In In As As Al Al As As In In As As Al Al As As In In As As Al Al As As In In As As Al Al As As In In As As Al Al As As In In As As Al Al As As In Al P P Al Al P P Al Al P P Al Al P P Al Al P P Al Al P P Al Al P P Al Al P P Al Al P P Al Al P P Al Al P P Al Al P P Al Al P P Al Al P P Al Al P P Al Al P P Al Al P P Al Al P P Al Al P P Al Al P P Al Al P P Al Al P P Al Al P P Al Al P P Al Al P P Al Al P P Al Al P P Al Al P P Al Al P P Al Al P P Al Al P P Al Al P P Al Al P P Al Al P P Al Al P P Al", "substrate_atoms": 128, "positions_from_the_learned_potential_A": [[-0.0, 0.01, 7.53], [0.0, 5.82, 7.73], [-0.0, 2.47, 7.73], [-6.21, 10.35, 9.15], [2.07, 6.21, 9.16], [2.09, 4.14, 10.53], [-2.09, 4.14, 10.53], [0.0, 0.0, 12.12], [0.0, 4.14, 12.12], [0.0, 6.21, 13.73], [0.0, 2.07, 13.73], [2.07, 2.07, 15.07], [2.07, 6.21, 15.07], [2.07, 4.14, 16.42], [-2.07, 4.14, 16.42], [0.0, 0.0, 18.02], [0.0, 4.14, 18.02], [0.0, 6.21, 19.62], [0.0, 2.07, 19.62], [2.07, 2.07, 20.97], [2.07, 6.21, 20.97], [2.07, 4.14, 22.32], [-2.07, 4.14, 22.32], [0.0, 0.0, 23.92], [0.0, 4.14, 23.92], [-0.06, 6.23, 25.57], [-0.0, 2.07, 25.5], [2.08, 2.28, 26.83], [2.0, 6.41, 26.94], [2.38, 4.33, 28.24], [-1.82, 3.89, 28.16], [-0.9, 6.8, 29.94], [-4.14, 4.15, 7.53], [-4.14, 9.96, 7.73], [-4.14, 6.61, 7.73], [-2.07, 6.21, 9.15], [-2.07, 10.35, 9.16], [-2.05, 8.28, 10.53], [-6.23, 8.28, 10.53], [-4.14, 4.14, 12.12], [-4.14, 8.28, 12.12], [-4.14, 10.35, 13.73], [-4.14, 6.21, 13.73], [-2.07, 6.21, 15.07], [-2.07, 10.35, 15.07], [-2.07, 8.28, 16.42], [-6.21, 8.28, 16.42], [-4.14, 4.14, 18.02], [-4.14, 8.28, 18.02], [-4.14, 10.35, 19.62], [-4.14, 6.21, 19.62], [-2.07, 6.21, 20.97], [-2.07, 10.35, 20.97], [-2.07, 8.28, 22.32], [-6.21, 8.28, 22.32], [-4.14, 4.14, 23.92], [-4.14, 8.28, 23.92], [-4.14, 10.35, 25.5], [-4.14, 6.21, 25.44], [-2.18, 6.06, 26.9], [-2.1, 10.11, 26.88], [-2.59, 8.06, 28.3], [-6.47, 8.53, 28.15], [-3.63, 12.41, 29.89], [4.14, 4.15, 7.53], [4.14, 9.96, 7.73], [4.14, 6.61, 7.73], [-2.07, 14.49, 9.15], [6.21, 10.35, 9.16], [6.23, 8.28, 10.53], [2.05, 8.28, 10.53], [4.14, 4.14, 12.12], [4.14, 8.28, 12.12], [4.14, 10.35, 13.73], [4.14, 6.21, 13.73], [6.21, 6.21, 15.07], [6.21, 10.35, 15.07], [6.21, 8.28, 16.42], [2.07, 8.28, 16.42], [4.14, 4.14, 18.02], [4.14, 8.28, 18.02], [4.14, 10.35, 19.62], [4.14, 6.21, 19.62], [6.21, 6.21, 20.97], [6.21, 10.35, 20.97], [6.21, 8.28, 22.32], [2.07, 8.28, 22.32], [4.14, 4.14, 23.92], [4.14, 8.28, 23.92], [4.13, 10.35, 25.5], [4.14, 6.21, 25.57], [-2.01, 14.29, 26.94], [6.2, 10.15, 26.83], [5.89, 8.09, 28.24], [1.6, 8.71, 28.27], [3.61, 8.3, 29.89], [-0.0, 8.29, 7.53], [0.0, 14.1, 7.73], [-0.0, 10.75, 7.73], [2.07, 10.35, 9.15], [2.07, 14.49, 9.16], [2.09, 12.42, 10.53], [-2.09, 12.42, 10.53], [0.0, 8.28, 12.12], [0.0, 12.42, 12.12], [0.0, 14.49, 13.73], [-0.0, 10.35, 13.73], [2.07, 10.35, 15.07], [-6.21, 6.21, 15.07], [2.07, 12.42, 16.42], [-2.07, 12.42, 16.42], [0.0, 8.28, 18.02], [0.0, 12.42, 18.02], [0.0, 14.49, 19.62], [-0.0, 10.35, 19.62], [2.07, 10.35, 20.97], [-6.21, 6.21, 20.97], [2.07, 12.42, 22.32], [-2.07, 12.42, 22.32], [0.0, 8.28, 23.92], [0.0, 12.42, 23.92], [0.05, 14.47, 25.57], [-0.01, 10.35, 25.51], [2.09, 10.6, 26.87], [-6.1, 6.36, 26.9], [2.58, 12.64, 28.3], [-1.6, 12.0, 28.27], [0.88, 13.9, 29.94], [-0.84, 12.82, 48.47], [7.73, 8.55, 48.42], [5.51, 5.52, 48.43], [1.65, 13.66, 46.96], [6.62, 7.04, 46.96], [4.97, 7.88, 45.52], [-0.02, 14.48, 45.51], [5.79, 9.52, 44.09], [-7.46, 7.87, 44.11], [7.44, 8.7, 42.68], [-2.49, 13.66, 42.68], [-0.01, 2.07, 41.26], [6.62, 7.04, 41.26], [4.96, 7.87, 39.84], [-0.01, 14.49, 39.84], [-0.84, 12.84, 38.42], [-7.46, 7.87, 38.42], [7.44, 8.7, 37.01], [-2.49, 13.66, 37.01], [-0.01, 2.07, 35.61], [6.62, 7.05, 35.55], [4.97, 7.91, 34.14], [-0.0, 14.53, 34.09], [5.8, 9.6, 32.72], [-7.31, 7.97, 32.78], [-0.47, 1.04, 31.44], [-2.38, 14.11, 31.31], [7.98, 8.02, 29.44], [5.79, 9.51, 48.47], [-2.21, 5.24, 48.42], [3.85, 10.49, 48.43], [-0.01, 2.07, 46.96], [-3.32, 3.73, 46.96], [3.31, 12.85, 45.52], [-1.67, 2.88, 45.51], [-4.15, 6.21, 44.09], [-0.84, 4.56, 44.11], [-2.49, 5.38, 42.68], [4.13, 10.35, 42.68], [-1.66, 7.04, 41.26], [-3.32, 3.73, 41.26], [3.3, 12.84, 39.84], [-1.66, 2.9, 39.84], [5.79, 9.52, 38.42], [-0.84, 4.56, 38.42], [-2.49, 5.38, 37.01], [4.13, 10.35, 37.01], [-1.62, 7.02, 35.57], [-3.37, 3.74, 35.62], [3.27, 12.81, 34.18], [-1.73, 2.88, 34.28], [-4.15, 6.21, 32.83], [-0.99, 4.46, 32.78], [-2.59, 5.39, 31.35], [4.16, 10.39, 31.22], [-3.63, 3.96, 29.79], [2.47, 2.89, 48.47], [2.76, 6.9, 48.42], [0.54, 3.87, 48.43], [-3.32, 12.01, 46.96], [1.65, 5.38, 46.96], [0.0, 6.23, 45.52], [3.3, 4.54, 45.51], [0.82, 7.87, 44.09], [4.13, 6.21, 44.11], [2.48, 7.04, 42.68], [0.82, 3.73, 42.68], [3.3, 8.7, 41.26], [1.65, 5.38, 41.26], [-0.01, 6.21, 39.84], [3.3, 4.56, 39.84], [2.48, 2.9, 38.42], [4.13, 6.21, 38.42], [2.48, 7.04, 37.01], [0.82, 3.73, 37.01], [3.33, 8.7, 35.59], [1.64, 5.37, 35.55], [-0.01, 6.18, 34.09], [3.3, 4.52, 34.14], [0.98, 7.83, 32.71], [4.13, 6.21, 32.75], [2.38, 6.59, 31.31], [0.46, 3.1, 31.44], [0.29, 4.41, 29.45], [0.82, 7.86, 48.47], [1.11, 11.86, 48.42], [-1.12, 8.83, 48.43], [3.3, 8.7, 46.96], [-0.01, 10.35, 46.96], [-1.65, 11.2, 45.52], [1.64, 9.51, 45.51], [-0.84, 12.84, 44.09], [2.48, 11.18, 44.11], [0.82, 12.01, 42.68], [-0.84, 8.7, 42.68], [1.65, 13.66, 41.26], [-0.01, 10.35, 41.26], [-1.66, 11.18, 39.84], [1.65, 9.52, 39.84], [0.82, 7.87, 38.42], [2.48, 11.18, 38.42], [0.82, 12.01, 37.01], [-0.84, 8.7, 37.01], [1.61, 13.68, 35.57], [-0.01, 10.35, 35.56], [-1.7, 11.2, 34.18], [1.69, 9.51, 34.18], [-0.99, 12.87, 32.71], [2.48, 11.15, 32.71], [0.69, 11.89, 31.4], [-0.71, 8.81, 31.4], [-0.01, 10.35, 29.76], [-4.15, 6.2, 48.47], [-3.86, 10.21, 48.42], [-6.08, 7.18, 48.43], [-1.67, 7.04, 46.96], [-4.97, 8.69, 46.96], [-6.62, 9.54, 45.52], [-3.33, 7.85, 45.51], [2.48, 2.9, 44.09], [-2.49, 9.53, 44.11], [-4.15, 10.35, 42.68], [-5.8, 7.04, 42.68], [-3.32, 12.01, 41.26], [-4.98, 8.7, 41.26], [-6.63, 9.52, 39.84], [-3.32, 7.87, 39.84], [-4.15, 6.21, 38.42], [-2.49, 9.52, 38.42], [-4.15, 10.35, 37.01], [-5.8, 7.04, 37.01], [-3.35, 12.0, 35.59], [-4.92, 8.68, 35.62], [-6.56, 9.54, 34.28], [-3.28, 7.9, 34.18], [2.47, 2.82, 32.72], [-2.49, 9.56, 32.71], [-4.17, 10.32, 31.22], [-5.7, 7.03, 31.36], [-4.66, 8.47, 29.8]], "relaxed_positions_A": [[-0.0, 0.01, 7.53], [0.0, 5.82, 7.73], [-0.0, 2.47, 7.73], [-6.21, 10.35, 9.15], [2.07, 6.21, 9.16], [2.09, 4.14, 10.53], [-2.09, 4.14, 10.53], [0.0, 0.0, 12.12], [0.0, 4.14, 12.12], [0.0, 6.21, 13.73], [0.0, 2.07, 13.73], [2.07, 2.07, 15.07], [2.07, 6.21, 15.07], [2.07, 4.14, 16.42], [-2.07, 4.14, 16.42], [0.0, 0.0, 18.02], [0.0, 4.14, 18.02], [0.0, 6.21, 19.62], [0.0, 2.07, 19.62], [2.07, 2.07, 20.97], [2.07, 6.21, 20.97], [2.07, 4.14, 22.32], [-2.07, 4.14, 22.32], [0.0, 0.0, 23.92], [0.0, 4.14, 23.92], [-0.05, 6.22, 25.57], [-0.0, 2.07, 25.5], [2.08, 2.27, 26.82], [2.0, 6.41, 26.93], [2.38, 4.32, 28.24], [-1.84, 3.91, 28.17], [-0.92, 6.82, 29.99], [-4.14, 4.15, 7.53], [-4.14, 9.96, 7.73], [-4.14, 6.61, 7.73], [-2.07, 6.21, 9.15], [-2.07, 10.35, 9.16], [-2.05, 8.28, 10.53], [-6.23, 8.28, 10.53], [-4.14, 4.14, 12.12], [-4.14, 8.28, 12.12], [-4.14, 10.35, 13.73], [-4.14, 6.21, 13.73], [-2.07, 6.21, 15.07], [-2.07, 10.35, 15.07], [-2.07, 8.28, 16.42], [-6.21, 8.28, 16.42], [-4.14, 4.14, 18.02], [-4.14, 8.28, 18.02], [-4.14, 10.35, 19.62], [-4.14, 6.21, 19.62], [-2.07, 6.21, 20.97], [-2.07, 10.35, 20.97], [-2.07, 8.28, 22.32], [-6.21, 8.28, 22.32], [-4.14, 4.14, 23.92], [-4.14, 8.28, 23.92], [-4.13, 10.34, 25.51], [-4.14, 6.21, 25.44], [-2.18, 6.07, 26.88], [-2.09, 10.13, 26.87], [-2.59, 8.07, 28.28], [-6.44, 8.51, 28.16], [-3.63, 12.4, 29.87], [4.14, 4.15, 7.53], [4.14, 9.96, 7.73], [4.14, 6.61, 7.73], [-2.07, 14.49, 9.15], [6.21, 10.35, 9.16], [6.23, 8.28, 10.53], [2.05, 8.28, 10.53], [4.14, 4.14, 12.12], [4.14, 8.28, 12.12], [4.14, 10.35, 13.73], [4.14, 6.21, 13.73], [6.21, 6.21, 15.07], [6.21, 10.35, 15.07], [6.21, 8.28, 16.42], [2.07, 8.28, 16.42], [4.14, 4.14, 18.02], [4.14, 8.28, 18.02], [4.14, 10.35, 19.62], [4.14, 6.21, 19.62], [6.21, 6.21, 20.97], [6.21, 10.35, 20.97], [6.21, 8.28, 22.32], [2.07, 8.28, 22.32], [4.14, 4.14, 23.92], [4.14, 8.28, 23.92], [4.13, 10.36, 25.5], [4.14, 6.21, 25.58], [-2.01, 14.29, 26.93], [6.2, 10.15, 26.82], [5.89, 8.1, 28.24], [1.57, 8.69, 28.29], [3.62, 8.3, 29.87], [-0.0, 8.29, 7.53], [0.0, 14.1, 7.73], [-0.0, 10.75, 7.73], [2.07, 10.35, 9.15], [2.07, 14.49, 9.16], [2.09, 12.42, 10.53], [-2.09, 12.42, 10.53], [0.0, 8.28, 12.12], [0.0, 12.42, 12.12], [0.0, 14.49, 13.73], [0.0, 10.35, 13.73], [2.07, 10.35, 15.07], [-6.21, 6.21, 15.07], [2.07, 12.42, 16.42], [-2.07, 12.42, 16.42], [0.0, 8.28, 18.02], [0.0, 12.42, 18.02], [0.0, 14.49, 19.62], [0.0, 10.35, 19.62], [2.07, 10.35, 20.97], [-6.21, 6.21, 20.97], [2.07, 12.42, 22.32], [-2.07, 12.42, 22.32], [0.0, 8.28, 23.92], [0.0, 12.42, 23.92], [0.05, 14.48, 25.57], [-0.0, 10.35, 25.5], [2.08, 10.57, 26.87], [-6.11, 6.35, 26.88], [2.58, 12.63, 28.28], [-1.58, 12.01, 28.29], [0.91, 13.88, 29.99], [-0.83, 12.82, 48.52], [7.73, 8.55, 48.47], [5.51, 5.52, 48.47], [1.65, 13.66, 47.0], [6.62, 7.04, 47.0], [4.97, 7.88, 45.56], [-0.01, 14.48, 45.56], [5.79, 9.52, 44.13], [-7.46, 7.87, 44.16], [7.45, 8.7, 42.73], [-2.49, 13.66, 42.73], [-0.0, 2.07, 41.31], [6.62, 7.04, 41.31], [4.96, 7.87, 39.89], [-0.0, 14.49, 39.89], [-0.83, 12.83, 38.47], [-7.46, 7.87, 38.47], [7.45, 8.7, 37.05], [-2.49, 13.66, 37.05], [-0.0, 2.07, 35.65], [6.62, 7.05, 35.59], [4.97, 7.91, 34.17], [-0.0, 14.53, 34.11], [5.8, 9.59, 32.74], [-7.32, 7.97, 32.82], [-0.47, 1.05, 31.46], [-2.38, 14.1, 31.31], [7.99, 8.07, 29.45], [5.79, 9.51, 48.52], [-2.2, 5.24, 48.47], [3.85, 10.49, 48.47], [-0.01, 2.07, 47.0], [-3.32, 3.73, 47.0], [3.32, 12.85, 45.56], [-1.67, 2.88, 45.56], [-4.14, 6.21, 44.13], [-0.83, 4.56, 44.16], [-2.49, 5.38, 42.73], [4.14, 10.35, 42.73], [-1.66, 7.04, 41.31], [-3.32, 3.73, 41.31], [3.31, 12.83, 39.89], [-1.66, 2.9, 39.89], [5.79, 9.52, 38.47], [-0.83, 4.56, 38.47], [-2.49, 5.38, 37.05], [4.14, 10.35, 37.05], [-1.62, 7.02, 35.6], [-3.37, 3.74, 35.66], [3.27, 12.8, 34.21], [-1.73, 2.87, 34.3], [-4.14, 6.21, 32.87], [-0.97, 4.45, 32.82], [-2.59, 5.37, 31.38], [4.15, 10.37, 31.25], [-3.65, 3.94, 29.82], [2.48, 2.89, 48.52], [2.76, 6.9, 48.47], [0.54, 3.87, 48.47], [-3.32, 12.01, 47.0], [1.65, 5.38, 47.0], [0.01, 6.23, 45.56], [3.3, 4.54, 45.56], [0.82, 7.87, 44.13], [4.14, 6.21, 44.16], [2.48, 7.04, 42.73], [0.82, 3.73, 42.73], [3.31, 8.7, 41.31], [1.65, 5.38, 41.31], [-0.0, 6.21, 39.89], [3.31, 4.56, 39.89], [2.48, 2.9, 38.47], [4.14, 6.21, 38.47], [2.48, 7.04, 37.05], [0.82, 3.73, 37.05], [3.34, 8.7, 35.64], [1.65, 5.37, 35.59], [-0.0, 6.18, 34.11], [3.3, 4.52, 34.17], [0.98, 7.84, 32.74], [4.14, 6.21, 32.78], [2.38, 6.6, 31.31], [0.46, 3.09, 31.46], [0.28, 4.36, 29.45], [0.82, 7.86, 48.52], [1.11, 11.86, 48.47], [-1.11, 8.83, 48.47], [3.31, 8.69, 47.0], [-0.0, 10.35, 47.0], [-1.65, 11.2, 45.56], [1.64, 9.51, 45.56], [-0.83, 12.84, 44.13], [2.48, 11.18, 44.16], [0.82, 12.01, 42.73], [-0.83, 8.7, 42.73], [1.65, 13.66, 41.31], [-0.0, 10.35, 41.31], [-1.66, 11.18, 39.89], [1.65, 9.52, 39.89], [0.82, 7.87, 38.47], [2.48, 11.18, 38.47], [0.82, 12.01, 37.05], [-0.83, 8.7, 37.05], [1.61, 13.68, 35.61], [-0.0, 10.35, 35.6], [-1.7, 11.2, 34.22], [1.69, 9.5, 34.22], [-0.99, 12.86, 32.74], [2.48, 11.14, 32.75], [0.7, 11.87, 31.43], [-0.7, 8.83, 31.43], [-0.0, 10.35, 29.78], [-4.15, 6.2, 48.52], [-3.86, 10.21, 48.47], [-6.08, 7.18, 48.47], [-1.66, 7.04, 47.0], [-4.97, 8.69, 47.0], [-6.62, 9.54, 45.56], [-3.32, 7.85, 45.56], [2.48, 2.9, 44.13], [-2.49, 9.53, 44.16], [-4.14, 10.35, 42.73], [-5.8, 7.04, 42.73], [-3.32, 12.01, 41.31], [-4.97, 8.7, 41.31], [-6.63, 9.52, 39.89], [-3.32, 7.87, 39.89], [-4.14, 6.21, 38.47], [-2.49, 9.52, 38.47], [-4.14, 10.35, 37.05], [-5.8, 7.04, 37.05], [-3.35, 12.0, 35.64], [-4.92, 8.68, 35.66], [-6.56, 9.55, 34.3], [-3.28, 7.9, 34.21], [2.48, 2.83, 32.74], [-2.48, 9.56, 32.75], [-4.16, 10.33, 31.25], [-5.7, 7.06, 31.38], [-4.64, 8.49, 29.82]], "largest_force_eV_per_A": 0.052}, "notes_on_the_results": {"warnings": ["AlInAs₂'s bare levels, and so the dipole, are those of its partly filled plane, and may be far from a real surface's. So may the line-up, where the crystals hardly bond.", "AlP's bare levels, and so the dipole, are those of its partly filled plane, and may be far from a real surface's. So may the line-up, where the crystals hardly bond.", "The joined cell has next to no gap in r²SCAN, so the offsets depend on how the states there are filled.", "The joined cell has rearranged, moving an atom of In in AlInAs₂ by 4.2 Å and an atom of Al in AlP by 1.8 Å, and another search could end elsewhere.", "The crystals have begun to react or mix, and the values include that. These atoms have lost at least half of their shortest bonds to their own crystal, and are bonded to the other: 2 In of AlInAs₂ (from As to P) and 2 Al of AlP (from P to As).", "Alone, the slab of AlInAs₂ has rearranged, moving an atom of In by 1.2 Å. Its bare levels are that slab's, and the work is measured against it.", "Alone, the slab of AlP has rearranged, moving an atom of Al by 1.2 Å. Its bare levels are that slab's, and the work is measured against it.", "Another arrangement ties with the reported one, so its values could have come first."], "why_null": "Values of other_endings, bare_ionisation_energy_eV, bare_electron_affinity_eV, work_of_separation_J_per_m2 and interface_dipole_eV that aren't known to be sound are left out."}, "run_times": ["structure search with the learned potential PET-MAD and D3 (268 atoms): 1,267 s on 16 vCPUs (AMD EPYC).", "r²SCAN+rVV10 potentials and edges of a bulk crystal in our DFT code, 2 runs (2 to 4 atoms): 4 to 12 s each on 16 vCPUs (AMD EPYC).", "HSE06 band edges of a bulk crystal in our DFT code, 2 runs (2 to 4 atoms): 4 to 7 s each on 16 vCPUs (AMD EPYC).", "r²SCAN+rVV10 relaxation of a slab in our DFT code, 5 runs (128 to 268 atoms): 94 to 1,109 s each on 16 vCPUs (AMD EPYC).", "r²SCAN+rVV10 single point of a slab in our DFT code, 5 runs (128 to 268 atoms): 41 to 736 s each on 16 vCPUs (AMD EPYC, Intel Xeon).", "structure search with the learned potential PET-MAD and D3 (268 atoms): 1,223 s on 16 vCPUs (AMD EPYC).", "r²SCAN+rVV10 single point of a slab in our DFT code, 3 runs (268 atoms): 121 to 306 s each on 16 vCPUs (AMD EPYC, Intel Xeon).", "r²SCAN+rVV10 single point of a slab in our DFT code, 5 runs (128 to 140 atoms): 52 to 541 s each on 8 vCPUs (AMD EPYC, Intel Xeon).", "potentials and band edges of a bulk crystal in our DFT code, in r²SCAN+rVV10, 2 runs (2 to 4 atoms): 4 to 9 s each on 16 vCPUs (Intel Xeon).", "r²SCAN+rVV10 relaxation of a slab in our DFT code, 2 runs (268 atoms): 225 to 842 s each on 32 vCPUs (Intel Xeon).", "r²SCAN+rVV10 relaxation of a slab in our DFT code, 3 runs (128 to 140 atoms): 82 to 196 s each on 16 vCPUs (AMD EPYC, Intel Xeon).", "energies of bare slabs, with their faces cut and relaxed, in the learned potential PET-MAD with D3, 2 runs (128 to 140 atoms): 26 to 31 s each on 4 vCPUs (AMD EPYC).", "HSE06 band edges of AlInAs₂, at listed points and over the zone, in our DFT code (4 atoms): 10 s on 16 vCPUs (AMD EPYC).", "HSE06 band edges of AlP, at listed points and over the zone, in our DFT code (2 atoms): 7 s on 16 vCPUs (Intel Xeon)."]}